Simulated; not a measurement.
{"series": "The ideal strength of hcp Ru in tension along [0 0 0 1], by pressure", "what_changes": "the hydrostatic pressure", "about": "These values are gathered from the members' own records, and the series may have further members that aren't given here. A pair of members is compared in the methods that have both. The methods disagree on it if two put it in opposite orders, each by more than any stated margin, and it's otherwise too close to tell if one is within that margin. Signs are counted likewise. A percentage is null where the mean size is within the margin. Agreement between methods doesn't show that they're right.", "quantities": [{"quantity": "the peak stress, in GPa", "methods_and_checks": [{"for": ["-2 GPa", "4 GPa", "8 GPa"], "about": "The ideal strength is the first peak of the true stress against the engineering strain, along a path that keeps the cell's periodicity and the symmetry that the load leaves. It is an upper bound for a crystal with no defects, and real ones usually fail far below it. Each functional followed its own path in VASP 6.6.1 (a patched build). Values of this sort haven't been checked against measurements."}, {"for": ["0 GPa"], "about": "The ideal strength is the first peak of the true stress against the engineering strain, along a path that keeps the cell's periodicity and the symmetry that the load leaves. It is an upper bound for a crystal with no defects, and real ones usually fail far below it. Each functional followed its own path in VASP 6.6.1 (a patched build). On the cases calculated so far, the main method missed its check against published measurements, most of them taken from abstracts or at second hand: the limit in tension should be at least the strength of the best whiskers, nanowires and sheets, and was 2.4 times that at the median of 31 axes. But it was over 10% below in 5, mostly fcc metals along [1 1 0], whose measurements are themselves doubtful. Over all, the order was right in 84% of the pairs whose measurements differ by over 30%."}], "members": [{"member": "-2 GPa", "note": "In r²SCAN the path becomes unstable at about 7.0% strain and 33.1 GPa, which is 64% of its highest stress, by a soft phonon at q = (0, 0.333, 0). Beyond that the crystal would leave this path. It may fail there, or turn into a less symmetric form that carries more, which wasn't followed.", "r2SCAN": 51.7, "PBEsol": 53.4, "RPBE": 45.3}, {"member": "0 GPa", "note": "In r²SCAN the path becomes unstable at about 7.2% strain and 34.7 GPa, which is 65% of its highest stress, by a soft phonon at q = (0, 0.333, 0). Beyond that the crystal would leave this path. It may fail there, or turn into a less symmetric form that carries more, which wasn't followed.", "r2SCAN": 53.2, "PBEsol": 54.9, "RPBE": 46.8}, {"member": "4 GPa", "note": "In r²SCAN the path becomes unstable at about 7.6% strain and 37.9 GPa, which is 68% of its highest stress, by a soft phonon at q = (0, 0.333, 0). Beyond that the crystal would leave this path. It may fail there, or turn into a less symmetric form that carries more, which wasn't followed.", "r2SCAN": 56.1, "PBEsol": 57.8, "RPBE": 49.8}, {"member": "8 GPa", "note": "In r²SCAN the path becomes unstable at about 7.9% strain and 40.9 GPa, which is 69% of its highest stress, by a soft phonon at q = (0, 0.333, 0). Beyond that the crystal would leave this path. It may fail there, or turn into a less symmetric form that carries more, which wasn't followed.", "r2SCAN": 59.0, "PBEsol": 60.7, "RPBE": 52.8}], "agreement": {"margin": 0.2, "all methods": {"on_each_member's_sign": {"agree": 4, "disagree": 0}, "on_each_pair's_order": {"agree": 6, "disagree": 0}}, "PBEsol against r2SCAN": {"on_each_member's_sign": {"agree": 4, "disagree": 0}, "on_each_pair's_order": {"agree": 6, "disagree": 0}, "mean_difference": 1.7, "mean_absolute_difference_as_percent_of_the_mean_size": 3.1, "mean_absolute_difference_in_changes_between_members_as_percent_of_their_mean_size": 0.0}, "RPBE against r2SCAN": {"on_each_member's_sign": {"agree": 4, "disagree": 0}, "on_each_pair's_order": {"agree": 6, "disagree": 0}, "mean_difference": -6.33, "mean_absolute_difference_as_percent_of_the_mean_size": 11.5, "mean_absolute_difference_in_changes_between_members_as_percent_of_their_mean_size": 2.8}}}, {"quantity": "the strain at the peak, in per cent", "methods_and_checks": [{"for": ["-2 GPa", "4 GPa", "8 GPa"], "about": "The ideal strength is the first peak of the true stress against the engineering strain, along a path that keeps the cell's periodicity and the symmetry that the load leaves. It is an upper bound for a crystal with no defects, and real ones usually fail far below it. Each functional followed its own path in VASP 6.6.1 (a patched build). Values of this sort haven't been checked against measurements."}, {"for": ["0 GPa"], "about": "The ideal strength is the first peak of the true stress against the engineering strain, along a path that keeps the cell's periodicity and the symmetry that the load leaves. It is an upper bound for a crystal with no defects, and real ones usually fail far below it. Each functional followed its own path in VASP 6.6.1 (a patched build). On the cases calculated so far, the main method missed its check against published measurements, most of them taken from abstracts or at second hand: the limit in tension should be at least the strength of the best whiskers, nanowires and sheets, and was 2.4 times that at the median of 31 axes. But it was over 10% below in 5, mostly fcc metals along [1 1 0], whose measurements are themselves doubtful. Over all, the order was right in 84% of the pairs whose measurements differ by over 30%."}], "members": [{"member": "-2 GPa", "note": "In r²SCAN the path becomes unstable at about 7.0% strain and 33.1 GPa, which is 64% of its highest stress, by a soft phonon at q = (0, 0.333, 0). Beyond that the crystal would leave this path. It may fail there, or turn into a less symmetric form that carries more, which wasn't followed.", "r2SCAN": 17.5, "PBEsol": 17.5, "RPBE": 17.5}, {"member": "0 GPa", "note": "In r²SCAN the path becomes unstable at about 7.2% strain and 34.7 GPa, which is 65% of its highest stress, by a soft phonon at q = (0, 0.333, 0). Beyond that the crystal would leave this path. It may fail there, or turn into a less symmetric form that carries more, which wasn't followed.", "r2SCAN": 17.5, "PBEsol": 17.5, "RPBE": 17.5}, {"member": "4 GPa", "note": "In r²SCAN the path becomes unstable at about 7.6% strain and 37.9 GPa, which is 68% of its highest stress, by a soft phonon at q = (0, 0.333, 0). Beyond that the crystal would leave this path. It may fail there, or turn into a less symmetric form that carries more, which wasn't followed.", "r2SCAN": 17.5, "PBEsol": 17.5, "RPBE": 17.5}, {"member": "8 GPa", "note": "In r²SCAN the path becomes unstable at about 7.9% strain and 40.9 GPa, which is 69% of its highest stress, by a soft phonon at q = (0, 0.333, 0). Beyond that the crystal would leave this path. It may fail there, or turn into a less symmetric form that carries more, which wasn't followed.", "r2SCAN": 17.5, "PBEsol": 17.5, "RPBE": 17.5}], "agreement": {"margin": 2.0, "all methods": {"on_each_member's_sign": {"agree": 4, "disagree": 0}, "on_each_pair's_order": {"agree": 0, "disagree": 0, "too_close_to_tell": 6}}, "PBEsol against r2SCAN": {"on_each_member's_sign": {"agree": 4, "disagree": 0}, "on_each_pair's_order": {"agree": 0, "disagree": 0, "too_close_to_tell": 6}, "mean_difference": 0.0, "mean_absolute_difference_as_percent_of_the_mean_size": 0.0, "mean_absolute_difference_in_changes_between_members_as_percent_of_their_mean_size": null}, "RPBE against r2SCAN": {"on_each_member's_sign": {"agree": 4, "disagree": 0}, "on_each_pair's_order": {"agree": 0, "disagree": 0, "too_close_to_tell": 6}, "mean_difference": 0.0, "mean_absolute_difference_as_percent_of_the_mean_size": 0.0, "mean_absolute_difference_in_changes_between_members_as_percent_of_their_mean_size": null}}}]}